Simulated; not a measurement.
{"formula": "Ba3MgRh2O9", "space_group": "P6_3/mmc", "property": "orbital make-up of the electronic states", "method": {"name": "r²SCAN, with Löwdin's projections of the states", "program": "our DFT code", "known_error": "In our tests on 61 crystals, our DFT code and VASP agreed within 0.05 eV on a centre and 1 point on a share nine times in ten, but another choice of orbitals often changes a share by 10 to 60% of itself, and typically moves a centre by 0.1 eV, or by 0.3 for an early metal's d and 0.7 for a metal's p."}, "notes": ["Our DFT code projects the states on free atoms' orbitals, made orthogonal by Löwdin's method, and our own script averages over energy, so counts and shares are approximate.", "A shell's centre is the mean energy of the middle 80% of its filled states, over all its element's atoms, and its marks are the means around their 10% and 90% points. Its count includes its share of the bonds, so a formally empty shell has one too.", "What a shell has below the lowest energy that is counted, as in the 2s bands of N, O and F, is left out, so its count can be short.", "Energies are from the Fermi level, and states are counted down to −12 eV, or −17 for Ba 5p. A shell may have gaps between its marks, so its centre is a mean and needn't be a level. Weight in a distant band can pull a mark far out, and the centre too.", "Densities of states are of both spins, and are converged to about 5%, except beside narrow peaks and in dips. Those at the Fermi level are averaged over about 0.1 eV, so beside a steep edge they take in its tail.", "The rest of the states lies in shells that aren't named, such as most elements' outer s, or in no orbital, as between the atoms. Most metals' empty p shells aren't projected on, so their neighbours' counts and shares take in part of that weight.", "The empty d shell of Ba is projected on for the shares, and not for the counts.", "The d shell of Ba is wide enough to take in part of the neighbours' states, so its weight at the Fermi level can be too high.", "These states are calculated without spin–orbit coupling, which would split Ba 5p.", "The remaining notes are on the crystal's structure and ground state.", "Without a U, r²SCAN can turn an insulating oxide or halide with moments into a metal.", "r²SCAN can give a metal moments that are too large, or that the real one lacks, and can choose the wrong order."], "caution": "The crystal's structure or ground state is in some doubt; see the notes after the results.", "values": {"filled_shells": {"Ba 5p": {"electrons_per_atom": 5.9, "centre_eV": -11.36, "lower_mark_eV": -11.7, "upper_mark_eV": -10.3}, "Rh 4d": {"electrons_per_atom": 6.7, "centre_eV": -4.44, "lower_mark_eV": -6.4, "upper_mark_eV": -0.6}, "O 2p": {"electrons_per_atom": 5.1, "centre_eV": -3.04, "lower_mark_eV": -5.9, "upper_mark_eV": -1.1}}, "states_at_the_fermi_level_per_eV_per_atom": 0.26, "mean_states_per_eV_per_atom_in_ranges_from_the_fermi_level": {"−1.5 to 0 eV": 0.5, "−0.3 to 0 eV": 0.28, "0 to 0.3 eV": 0.35, "0 to 1.5 eV": 0.18}, "shares_at_the_fermi_level_percent": {"O 2p": 50, "Rh 4d": 44, "Ba 5d": 3, "the rest": 3}, "states_at_the_fermi_level_per_eV_per_atom_of_its_element": {"Ba 5d": 0.04, "Rh 4d": 0.84, "O 2p": 0.22}}, "structure": {"cell": {"a": 5.755, "c": 14.186}, "sites": [["Ba", "2b", 0, 0, 0.25], ["Ba", "4f", "1/3", "2/3", 0.0879], ["Mg", "2a", 0, 0, 0], ["Rh", "4f", "1/3", "2/3", 0.6545], ["O", "6h", 0.5171, 0.0342, 0.25], ["O", "12k", 0.1711, 0.3422, 0.5822]], "relaxed_in": "r²SCAN", "starting_structure": "a guess, made by putting other elements into another crystal's structure, and relaxing or resizing it with learned potentials"}, "ground_state": {"method": "r²SCAN", "program": "our DFT code", "energy_above_hull_meV_per_atom": 0, "magnetic_order": "antiferromagnetic", "kind_of_order_is_decided_in_this_method": false}, "notes_on_the_results": {"notes": ["Within 1.5 eV of the Fermi level the density of states, per eV and atom and averaged over about 0.1 eV, is highest (0.91) at −1.15 eV. It stays above half of that from −2.93 to −0.98 eV, which reaches beyond those 1.5 eV. Within 1.5 eV of the Fermi level it is lowest (0.000) at +1.45 eV.", "The remaining notes are on the crystal's structure and ground state.", "The magnetic order is undecided, since the lowest states are too close to rank with confidence.", "In its magnetic order, a distortion shifts atoms by up to 0.02 Å, which is averaged out in the structure that is given.", "The ground state leaves out spin–orbit coupling, which is strong on Rh, and can change or remove the moments, and with them the order and any gap."]}, "run_times": {"this_property": ["Our DFT code, r²SCAN single point with density of states, 2 runs (60 atoms, 72 k-points, 420-point k-mesh for the density of states, spin-polarised): 9.8 to 10 min each on 16 vCPUs (AMD EPYC).", "Of these, the runs added for the analysis of the shells (methods run: r²SCAN) used 2.8 vCPU-hours.", "Of these, the runs added for the analysis of the Fermi level (methods run: r²SCAN) used 2.6 vCPU-hours.", "A calculation may also rest on runs that weren't added for it."]}}